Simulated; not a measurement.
{"formula": "La4ScS7", "space_group": "Cm", "property": "Bader charges", "method": {"name": "r²SCAN+rVV10, with Bader's analysis of the density", "program": "our DFT code", "known_error": "In our tests on over 100 crystals, our DFT code's and VASP's mean charges of an element differed by 0.01 e in the median, and by about 0.3 e at most, in perchlorates, where our DFT code's match a calculation with all the electrons."}, "notes": ["Sites are numbered by element in the order of the structure's list, and are given only where an element's atoms differ by 0.05 e or more.", "A Bader charge is not an oxidation state: in a salt it's usually smaller, and in an alloy it also counts how the atoms share the space.", "Our own script averages the atoms' charges, and gives any maximum of the density on a bond between two like atoms of a non-metal or metalloid to those atoms.", "Electrons between the atoms, as in an electride, count as an atom's unless the density has a maximum there."], "values": {"mean_charges_e": {"La": 1.86, "Sc": 1.83, "S": -1.32}, "charges_of_unlike_sites_e": {"La1": 1.84, "La2": 1.82, "La3": 1.9, "La4": 1.88, "S1": -1.3, "S2": -1.37, "S3": -1.31, "S4": -1.37, "S5": -1.31, "S6": -1.34, "S7": -1.27}, "mean_basin_volumes_Å3": {"La": 21.2, "Sc": 10.9, "S": 29.0}}, "structure": {"cell": {"a": 13.31, "b": 3.972, "c": 11.717, "beta": 105.71}, "sites": [["La", "2a", 0, 0, 0], ["La", "2a", 0.1065, 0, 0.444], ["La", "2a", 0.3068, 0, 0.2123], ["La", "2a", 0.6988, 0, 0.8106], ["Sc", "2a", 0.8823, 0, 0.5815], ["S", "2a", 0.0343, 0, 0.7712], ["S", "2a", 0.2776, 0, 0.6562], ["S", "2a", 0.338, 0, 0.9584], ["S", "2a", 0.4745, 0, 0.5032], ["S", "2a", 0.6616, 0, 0.0609], ["S", "2a", 0.7405, 0, 0.3755], ["S", "2a", 0.9621, 0, 0.2234]], "relaxed_in": "r²SCAN+rVV10", "starting_structure": "a guess, made by putting other elements into a known structure and scaling its cell"}, "ground_state": {"method": "r²SCAN+rVV10", "program": "our DFT code", "energy_above_hull_meV_per_atom": 46, "magnetic_order": "none"}, "notes_on_the_results": {"notes": ["The remaining notes are on the crystal's structure and ground state.", "The ground state's Fermi level lies about 0.9 eV above a gap of about 1.2 eV, with 1 electron between them for every 12 atoms."]}, "run_times": {"this_property": ["Our DFT code, r²SCAN+rVV10 single point with Bader charges (12 atoms, 400 k-points): 18 s on 16 vCPUs (AMD EPYC)."]}}